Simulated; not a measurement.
{"material": "I4/mmm Pt₂Si(101) on Fm-3m HfO₂(111)", "family": "metals on semiconductors and insulators", "design": {"substrate": "HfO2 Fm-3m", "film": "Pt2Si", "fit": 1}, "method": "One abrupt interface between two stoichiometric slabs in vacuum, at 0 K, with the film strained to the substrate. Indices are on the axes of each space group's standard setting. Each crystal was relaxed beforehand in r²SCAN+rVV10 in VASP. The learned potential PET-MAD ranked its faces and endings, and with D3 chose the arrangement, and but for magnetic metals and some other magnets set the film's thinning and inner displacements and each slab's far face, which DFT holds as they are. r²SCAN+rVV10 in our DFT code (PAW, 480 eV, dipole correction) relaxed up to 6 Å on each side of the interface, and the same atoms of each slab alone, for up to three pairs of endings. The values are those of the pair with the highest work of separation less the cost of its two cuts, which is the potential's less what the bare slabs gain in DFT. Band edges are those of the unstrained bulk crystals in HSE06, plus any spin–orbit shift from r²SCAN in VASP, lined up by the atoms' potentials in each slab's middle, and followed to the interface along any field there.", "check_against_measurements": {"summary": "The barriers were compared with published measurements on 249 pairs, whatever face was measured and with a pair's two barriers related by its measured gap, and were 0.45 eV off for electrons and 0.53 for holes (root mean square), with the largest misses on wide gaps. Their differences between two substrates under one metal beat predicting none, though for electrons only narrowly without the gaps of over 5 eV, but those between two metals on one substrate didn't: they were 0.44 eV off against 0.38, though 70% of those measured at 0.2 eV or more had the right sign. The works were compared with those of 62 pairs, mostly from liquid drops on ceramics or glass and then raised by 28% (the median by which the solid metals' calculated surface energies exceed their liquids' measured surface tensions), and were 0.76 J/m² too high on average, most of all on nitrides, SiC and diamond, and their differences were worse than predicting none (1.04 against 0.54 J/m²). The dipole is unchecked. Where two metals' barriers were calculated to differ by 0.65 eV or more, the measured difference was typically a third of that, so a ranking of metals is the calculation's, and may not hold in real contacts. The 25 electron barriers that were calculated at 0.6 eV or less, with 1.5 eV or more for holes, were 0.5 eV too low on average. About a fifth of the library was added after this comparison: most of its magnets, ordered alloys and semimetals, every crystal of over 24 atoms, and those with Pr, Nd or a noble gas. Eleven electron barriers with those metals, seven of them Cr's, were then 0.77 eV off, or 0.43 without Cr on BN, which was 2.2 eV too low. Three more were stopped unfinished.", "properties": {"electron barrier": {"bar": "missed, with an error in a change of substrate of 0.63 eV, against a bar of 0.40 and 1.31 for predicting no change", "least_change_taken_as_resolved": "0.65 eV"}, "hole barrier": {"bar": "missed, with an error in a change of substrate of 0.80 eV, against a bar of 0.40 and 1.71 for predicting no change", "least_change_taken_as_resolved": "0.8 eV"}}, "failed": {"a barrier's change between two metals on one substrate": "an error of 0.44 eV, against a bar of 0.40 and 0.38 for predicting no change", "work of separation": "an error in a change of 1.04 J/m², against a bar of 0.45 and 0.54 for predicting no change"}}, "known_limit": "Against measurements of liquid metals on crystals with a gap, this method's works of separation did worse than predicting no change. They are those of ideal, clean faces, and can be many times the measured ones, above all on diamond, SiC and nitrides. Our DFT code often warns that a k-mesh, which is shifted off Γ, lacks the crystal's symmetry. For 107 bulk crystals with that warning, the HSE06 gaps were within 0.1 eV of VASP's. Its effect on the slabs is untested.", "warnings": ["Nothing tests how far the two crystals would react in time, or whether this interface could be grown. Other faces, endings or oxygen contents can give very different values."], "substrate": {"formula": "HfO2", "space_group": "Fm-3m", "lattice_lengths_A": [5.038, 5.038, 5.038], "face": "(111)", "cells_in_the_ending": 1, "outer_planes_before_relaxing": "O, Hf at 0.7 Å, O at 1.5 Å, O at 2.9 Å", "on_the_relaxed_bare_face": "each element's outermost atom lies at a depth of 0.0 Å for O and 0.8 Å for Hf", "hse06_gap_eV": 5.43, "r2scan_rvv10_gap_without_spin_orbit_coupling_eV": 4.29, "spin_orbit_coupling_included": true, "bare_ionisation_energy_eV": 7.86, "bare_electron_affinity_eV": 2.43}, "film": {"formula": "Pt2Si", "space_group": "I4/mmm", "lattice_lengths_A": [3.938, 3.938, 5.954], "face": "(101)", "cells_in_the_ending": 1, "outer_planes_before_relaxing": "Pt, Si at 0.8 Å, Pt at 1.6 Å", "on_the_relaxed_bare_face": "each element's outermost atom lies at a depth of 0.0 Å for Pt and 0.4 Å for Si", "note": "The lattice lengths are the unstrained crystal's, and the bare levels the strained film's.", "bare_work_function_eV": 5.18}, "fit": "3 cells of Pt₂Si(101) on 4 of HfO₂(111), with [13-1] along [10-1], in 44.0 Å² and 120 atoms; the film is strained by +4.5% and −0.2% in the plane and −2.2% along its normal", "values": {"electron_barrier_eV": 2.27, "hole_barrier_eV": 3.16, "work_of_separation_J_per_m2": 0.72, "shortest_distance_across_A": 2.25, "interface_dipole_eV": 0.47}, "standard_errors": {}, "definitions": {"electron_barrier_eV": "The substrate's conduction edge less the Fermi level.", "hole_barrier_eV": "The Fermi level less the substrate's valence edge.", "work_of_separation_J_per_m2": "The energy to part the interface into two relaxed slabs, with the film still strained.", "shortest_distance_across_A": "The shortest distance between an atom of the substrate and one of the film.", "interface_dipole_eV": "How far joining raises the film's levels against the substrate's, from where a common vacuum level puts them."}, "search": ["the learned potential PET-MAD, with D3's dispersion, relaxed 32 placings, and has a work of separation of 0.91 J/m² for this one", "HfO₂ ends, before relaxing and in one cell of its face, in O, Hf at 0.7 Å, O at 1.5 Å, O at 2.9 Å", "Pt₂Si ends, before relaxing and in one cell of its face, in Pt, Si at 0.8 Å, Pt at 1.6 Å"], "other_endings": [], "bonding": "shortest distance across 2.25 Å (Pt–O, the film's atom first); contacts within 1.17 times their covalent radii and 0.7 Å of both atoms' shortest: Pt–O 4.5 per nm² at 2.25–2.28 Å, Pt–Hf 2.3 per nm² at 3.30 Å", "structure": {"cell_A": [[7.125, 0.0, 0.0], [-3.562, 6.17, 0.0], [0.0, 0.0, 46.08]], "symbols": "O Hf O O Hf O O Hf O O Hf O O Hf O O Hf O O Hf O O Hf O O Hf O O Hf O O Hf O O Hf O O Hf O O Hf O O Hf O O Hf O O Hf O O Hf O O Hf O O Hf O O Hf O O Hf O O Hf O O Hf O O Hf O O Hf O O Hf O O Hf O Pt Si Pt Pt Si Pt Pt Si Pt Pt Si Pt Pt Si Pt Pt Si Pt Pt Si Pt Pt Si Pt Pt Si Pt Pt Si Pt Pt Si Pt Pt Si Pt", "substrate_atoms": 84, "positions_from_the_learned_potential_A": [[0.0, 2.06, 7.12], [3.56, 6.16, 7.92], [1.78, 1.03, 8.65], [3.56, 6.17, 10.05], [1.78, 1.03, 10.79], [-0.0, 2.06, 11.52], [1.78, 1.03, 12.99], [0.0, 2.06, 13.71], [-0.0, 0.0, 14.44], [0.0, 2.06, 15.9], [-0.0, 0.0, 16.62], [1.78, 1.03, 17.35], [-0.0, 0.0, 18.8], [1.78, 1.03, 19.53], [0.0, 2.06, 20.26], [1.82, 1.06, 21.7], [-0.01, 2.05, 22.42], [0.08, 0.03, 23.15], [-0.15, 1.97, 24.69], [-3.55, 6.15, 25.33], [1.82, 1.07, 25.97], [-1.78, 5.14, 7.12], [5.34, 3.08, 7.92], [0.0, 4.11, 8.65], [5.34, 3.08, 10.05], [-0.01, 4.11, 10.79], [-1.78, 5.14, 11.52], [-0.0, 4.11, 12.99], [-1.78, 5.14, 13.71], [-1.78, 3.09, 14.44], [-1.78, 5.14, 15.9], [-1.78, 3.09, 16.62], [-0.0, 4.11, 17.35], [-1.78, 3.09, 18.8], [-0.0, 4.11, 19.53], [-1.78, 5.14, 20.26], [0.04, 4.13, 21.7], [-1.79, 5.14, 22.42], [-1.71, 3.13, 23.15], [-1.89, 5.08, 24.68], [5.32, 3.08, 25.28], [0.04, 4.13, 26.0], [3.56, 2.06, 7.12], [-0.0, 6.16, 7.92], [5.34, 1.03, 8.65], [0.0, 6.17, 10.05], [5.34, 1.03, 10.79], [3.56, 2.06, 11.52], [5.34, 1.03, 12.99], [3.56, 2.06, 13.71], [3.56, 0.0, 14.44], [3.56, 2.06, 15.9], [3.56, 0.0, 16.62], [5.34, 1.03, 17.35], [3.56, 0.0, 18.8], [5.34, 1.03, 19.53], [3.56, 2.06, 20.26], [5.3, 1.01, 21.78], [3.54, 2.04, 22.43], [-0.07, 6.12, 23.25], [3.64, 2.1, 24.56], [-0.02, 6.17, 25.36], [5.22, 1.0, 26.28], [1.78, 5.14, 7.12], [1.78, 3.08, 7.92], [3.56, 4.11, 8.65], [1.78, 3.08, 10.05], [3.56, 4.11, 10.79], [1.78, 5.14, 11.52], [3.56, 4.11, 12.99], [1.78, 5.14, 13.71], [1.78, 3.09, 14.44], [1.78, 5.14, 15.9], [1.78, 3.09, 16.62], [3.56, 4.11, 17.35], [1.78, 3.09, 18.8], [3.56, 4.11, 19.53], [1.78, 5.14, 20.26], [3.51, 4.08, 21.78], [1.76, 5.13, 22.44], [1.69, 3.05, 23.28], [1.86, 5.21, 24.59], [1.73, 3.06, 25.36], [3.49, 4.03, 26.26], [1.98, 0.5, 38.96], [6.73, 0.5, 38.58], [4.36, 4.61, 37.64], [6.73, 0.51, 36.07], [4.34, 4.64, 35.27], [1.97, 0.53, 34.5], [4.27, 4.76, 32.86], [1.9, 0.65, 32.1], [6.64, 0.69, 31.29], [1.9, 0.61, 29.73], [3.06, 2.79, 28.85], [4.25, 4.91, 28.13], [5.55, 2.55, 38.96], [3.17, 2.56, 38.58], [4.36, 0.5, 37.64], [3.16, 2.57, 36.07], [4.34, 0.53, 35.27], [5.53, 2.59, 34.5], [4.27, 0.65, 32.86], [5.45, 2.72, 32.07], [3.06, 2.72, 31.29], [5.37, 2.8, 29.67], [-0.51, 4.83, 28.77], [4.16, 0.72, 28.21], [1.98, 4.61, 38.96], [-0.39, 4.61, 38.58], [0.8, 2.55, 37.64], [-0.4, 4.62, 36.07], [0.78, 2.58, 35.27], [1.97, 4.64, 34.5], [0.71, 2.71, 32.86], [1.9, 4.78, 32.08], [-0.48, 4.77, 31.3], [1.89, 4.88, 29.7], [6.6, 0.72, 28.83], [0.7, 2.76, 28.5]], "relaxed_positions_A": [[0.0, 2.06, 7.12], [3.56, 6.16, 7.92], [1.78, 1.03, 8.65], [3.56, 6.17, 10.05], [1.78, 1.03, 10.79], [-0.0, 2.06, 11.52], [1.78, 1.03, 12.99], [0.0, 2.06, 13.71], [0.0, 0.0, 14.44], [0.0, 2.06, 15.9], [0.0, 0.0, 16.62], [1.78, 1.03, 17.35], [0.0, 0.0, 18.8], [1.78, 1.03, 19.53], [0.0, 2.06, 20.26], [1.85, 1.07, 21.71], [-0.01, 2.04, 22.46], [0.05, 0.03, 23.05], [-0.17, 1.9, 24.7], [-3.55, 6.15, 25.44], [1.85, 1.08, 25.96], [-1.78, 5.14, 7.12], [5.34, 3.08, 7.92], [0.0, 4.11, 8.65], [5.34, 3.08, 10.05], [-0.01, 4.11, 10.79], [-1.78, 5.14, 11.52], [0.0, 4.11, 12.99], [-1.78, 5.14, 13.71], [-1.78, 3.09, 14.44], [-1.78, 5.14, 15.9], [-1.78, 3.09, 16.62], [0.0, 4.11, 17.35], [-1.78, 3.09, 18.8], [0.0, 4.11, 19.53], [-1.78, 5.14, 20.26], [0.04, 4.13, 21.66], [-1.79, 5.14, 22.45], [-1.67, 3.15, 23.17], [-1.98, 5.08, 24.67], [5.32, 3.07, 25.3], [0.01, 4.15, 25.89], [3.56, 2.06, 7.12], [-0.0, 6.16, 7.92], [5.34, 1.03, 8.65], [0.0, 6.17, 10.05], [5.34, 1.03, 10.79], [3.56, 2.06, 11.52], [5.34, 1.03, 12.99], [3.56, 2.06, 13.71], [3.56, 0.0, 14.44], [3.56, 2.06, 15.9], [3.56, 0.0, 16.62], [5.34, 1.03, 17.35], [3.56, 0.0, 18.8], [5.34, 1.03, 19.53], [3.56, 2.06, 20.26], [5.26, 1.02, 21.77], [3.54, 2.04, 22.44], [-0.07, 6.07, 23.28], [3.64, 2.11, 24.51], [-0.02, 6.18, 25.37], [5.15, 1.03, 26.29], [1.78, 5.14, 7.12], [1.78, 3.08, 7.92], [3.56, 4.11, 8.65], [1.78, 3.08, 10.05], [3.56, 4.11, 10.79], [1.78, 5.14, 11.52], [3.56, 4.11, 12.99], [1.78, 5.14, 13.71], [1.78, 3.09, 14.44], [1.78, 5.14, 15.9], [1.78, 3.09, 16.62], [3.56, 4.11, 17.35], [1.78, 3.09, 18.8], [3.56, 4.11, 19.53], [1.78, 5.14, 20.26], [3.5, 4.04, 21.78], [1.77, 5.14, 22.48], [1.64, 3.07, 23.31], [1.92, 5.23, 24.61], [1.73, 3.07, 25.39], [3.49, 3.94, 26.27], [1.88, 0.52, 38.98], [6.63, 0.52, 38.6], [4.26, 4.63, 37.66], [6.63, 0.53, 36.09], [4.24, 4.66, 35.29], [1.86, 0.55, 34.52], [4.17, 4.78, 32.88], [1.79, 0.66, 32.12], [6.54, 0.7, 31.32], [1.8, 0.64, 29.76], [2.95, 2.77, 28.89], [4.16, 4.96, 28.16], [5.45, 2.57, 38.98], [3.07, 2.57, 38.6], [4.26, 0.51, 37.66], [3.06, 2.59, 36.09], [4.24, 0.55, 35.29], [5.43, 2.61, 34.52], [4.17, 0.67, 32.88], [5.35, 2.73, 32.09], [2.96, 2.73, 31.32], [5.29, 2.81, 29.7], [-0.6, 4.82, 28.8], [4.08, 0.71, 28.28], [1.88, 4.63, 38.98], [-0.49, 4.63, 38.6], [0.7, 2.57, 37.66], [-0.5, 4.64, 36.09], [0.68, 2.6, 35.29], [1.86, 4.66, 34.52], [0.61, 2.72, 32.88], [1.79, 4.79, 32.1], [-0.58, 4.78, 31.32], [1.81, 4.85, 29.72], [6.51, 0.73, 28.88], [0.61, 2.76, 28.47]], "largest_force_eV_per_A": 0.052}, "run_times": ["structure search with the learned potential PET-MAD and D3 (120 atoms): 320 s on 16 vCPUs (AMD EPYC).", "r²SCAN+rVV10 potentials and edges of a bulk crystal in our DFT code (3 atoms): 7 s on 16 vCPUs (Intel Xeon).", "HSE06 band edges of a bulk crystal in our DFT code (3 atoms): 8 s on 16 vCPUs (Intel Xeon).", "r²SCAN+rVV10 relaxation of a slab in our DFT code, 3 runs (36 to 120 atoms): 47 to 1,444 s each on 16 vCPUs (AMD EPYC, Intel Xeon).", "r²SCAN+rVV10 single point of a slab in our DFT code, 3 runs (36 to 120 atoms): 28 to 667 s each on 16 vCPUs (AMD EPYC, Intel Xeon)."]}